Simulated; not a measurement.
{"property": "how strain changes a point defect's energies", "host": "β-Ga2O3", "formula": "Ga2O3", "defect": "Li on a site of Ga paired with Si on a site of Ga", "symbol": "Li_Ga–Si_Ga", "method": "Plane-wave PAW DFT, in a supercell of 170 sites with one k-point away from Γ, Gaussian smearing of 0.01 eV and no symmetry, at 0 K and without vibrations, dispersion or spin–orbit coupling. Each charge starts from its own lowest site, structure and spin, which a search of many sites, rebonded shapes and random moves had found in r²SCAN and HSE06, without strain and with an older build. HSE06 relaxed the atoms to 0.005 eV/Å without strain, and to 0.01 at each strain of the series. DD-r²SCAN and r²SCAN each moved the atoms again, without strain. Each method has its own lattice and elastic constants, and its cutoff's middle is 510 eV in HSE06, 570 eV in DD-r²SCAN and 570 eV in r²SCAN. DD-r²SCAN is a dielectric-dependent global hybrid on r²SCAN, whose 26.5% of exact exchange is the inverse of r²SCAN's optical permittivity. G₀W₀ gives only the slope of the host's gap, on r²SCAN's orbitals and lattice and among 4×2×2 k-points, and warned that its gap or screening isn't converged. Each relaxed cell was searched for lower electronic states, with an open shell's net spin held. A strained one starts from the unstrained structure and magnetic order, so another form may come lower under strain. Dipoles come from the stress less the perfect supercell's, averaged over the defect's own symmetry. Charged formation energies have Kumagai and Oba's correction, with r²SCAN's static permittivity and its slope in the strain. Their dipoles take the band edge's own slope, in place of the program's estimated offset.", "known_error": "Against measurements, and as a share of their mean size, HSE06 missed the volumes of 12 dopants in Si, Ge, GaAs and diamond by 20% on average, the pressure shifts of 16 levels in Si, Ge, GaAs and InP by 19%, and the traceless dipoles of 6 defects in Si and diamond by 26%, with every clear sign right. Most of those levels' shifts are largely the band's own. No other host was checked, and so no oxide or nitride.", "definitions": "Strain and stress are positive in tension. The conventional cell's a lies along x and its b in the plane of x and y, and tensors are listed as xx, yy, zz, yz, xz and xy. The elastic dipole is minus the formation energy's slope in the strain, with the atoms' chemical potentials fixed. The relaxation volume is that energy's slope in the pressure, where 1 Å³ is 6.24 meV/GPa. It's the crystal's change of volume at a fixed number of sites. An atom's listed neighbours are only its nearest, and may leave out bonds that are over about a tenth longer. A charged defect's values depend on where its electrons go, and have the Fermi level tied to the valence band's top unless they name the conduction band. Where a strain splits either edge, dipoles and slopes take its mean, while the series takes the highest valence state and the lowest conduction one. Under biaxial strain the crystal is a film on the named plane with a free face, and under uniaxial stress a bar along the named direction with free sides, both by linear elasticity. The values hold only for the printed form and its copies under the host's symmetry. Any form on an unlike site or along an unlike bond wasn't strained, though it can lie close in energy and have slopes of the other sign.", "notes": ["All the methods share a supercell and k-point that needn't have the host's symmetry. Where an unpaired electron has nearly equal orbitals to choose from, that can pick one or turn the dipole."], "host_crystal": {"space_group": "C2/m", "a_b_c_Å": {"HSE06": [12.279, 3.042, 5.808], "DD-r²SCAN": [12.163, 3.017, 5.77], "r²SCAN": [12.256, 3.04, 5.809]}, "β_in_HSE06_degrees": 103.8, "volume_per_atom_Å3": {"HSE06": 10.53, "DD-r²SCAN": 10.28, "r²SCAN": 10.51}, "bulk_modulus_GPa": {"HSE06": 181, "DD-r²SCAN": 197, "r²SCAN": 181}, "elastic_constants_in_HSE06_GPa": {"C11": 246, "C12": 127, "C13": 135, "C15": -19, "C22": 357, "C23": 81, "C25": 14, "C33": 358, "C35": 8, "C44": 52, "C46": 18, "C55": 76, "C66": 99}, "band_gap_eV": {"HSE06": 4.19, "DD-r²SCAN": 5.74, "r²SCAN": 3.02}, "gap_under_pressure_meV_per_GPa": {"HSE06": 46.3, "DD-r²SCAN": 44.7, "r²SCAN": 45.0, "G₀W₀": 53.8}, "dipole_to_add_per_unit_charge_for_the_conduction_band_in_HSE06_eV": [8.4, 7.8, 9.0, 0.0, -0.6, 0.0]}, "states": [{"charge": 1, "net_spin_μB": 2, "structure_in_HSE06": {"point_group_within_0.04_Å": "1", "in_words": "One Li has 4 O at 1.84 to 1.98 Å, and lies 0.25 Å from a site of Ga, which in the perfect crystal has 4 neighbours at a mean 1.84 Å. One Si has 4 O at 1.60 to 1.67 Å, and lies on a site of Ga, which in the perfect crystal has 4 neighbours at a mean 1.84 Å. The largest moments, in μB, are 0.87 on O and 0.79 on O.", "nearest_atoms_Å": ["Li -0.04 1.44 0.10", "Si 0.04 -1.44 -0.10", "O 0.96 -0.16 0.19", "O -0.40 -1.46 -1.71", "O -1.22 -1.49 0.99", "O 0.90 -2.85 0.14", "O -1.42 1.60 1.32", "O 0.97 3.10 0.31", "O -0.36 1.59 -1.84"]}, "Bader_charges_and_volumes_in_HSE06": "Li +0.89 e and 2.9 Å³; Si +3.29 e and 2.9 Å³; the perfect host's Ga +2.01 e and 7.7 Å³; the perfect host's O -1.34 e and 12.4 Å³", "elastic_dipole_eV": {"HSE06": [-0.8, -2.0, -5.9, 0.3, 1.7, -0.6], "r²SCAN": [-1.6, -2.7, -7.0, 0.2, 1.9, -0.5]}, "relaxation_volume_Å3": {"HSE06": -2.2, "DD-r²SCAN": -2.1, "r²SCAN": -2.9}, "relaxation_volume_with_the_Fermi_level_at_the_conduction_band_Å3": {"HSE06": 5.2, "DD-r²SCAN": 5.0, "r²SCAN": 4.3}, "slopes_of_the_formation_energy": {"meV_per_%_of_biaxial_strain": {"(0 0 1)": {"HSE06": -10, "DD-r²SCAN": -6, "r²SCAN": -4}}, "meV_per_%_of_strain_under_uniaxial_stress": {"[1 0 0]": {"HSE06": -22, "DD-r²SCAN": -21, "r²SCAN": -21}}}}, {"charge": 0, "net_spin_μB": 1, "structure_in_HSE06": {"point_group_within_0.04_Å": "1", "in_words": "One Li has 4 O at 1.85 to 1.99 Å, and lies 0.17 Å from a site of Ga, which in the perfect crystal has 4 neighbours at a mean 1.84 Å. One Si has 4 O at 1.60 to 1.67 Å, and lies on a site of Ga, which in the perfect crystal has 4 neighbours at a mean 1.84 Å. The largest moments, in μB, are 0.79 on O.", "nearest_atoms_Å": ["Li -0.07 1.45 0.01", "Si 0.07 -1.45 -0.01", "O 0.98 -0.16 0.28", "O -0.38 -1.47 -1.60", "O -1.19 -1.49 1.08", "O 0.93 -2.85 0.23", "O -0.43 1.59 -1.80", "O -1.39 1.59 1.38", "O 1.00 3.09 0.39"]}, "Bader_charges_and_volumes_in_HSE06": "Li +0.89 e and 2.9 Å³; Si +3.29 e and 2.9 Å³", "elastic_dipole_eV": {"HSE06": [-0.7, -3.2, -6.6, 0.0, 0.9, -0.4], "DD-r²SCAN": [-1.2, -3.7, -6.5, -0.1, 1.0, -0.5], "r²SCAN": [-1.9, -4.1, -7.3, -0.3, 0.5, -0.5]}, "relaxation_volume_Å3": {"HSE06": -2.7, "DD-r²SCAN": -2.7, "r²SCAN": -3.5}, "slopes_of_the_formation_energy": {"meV_per_%_of_biaxial_strain": {"(0 0 1)": {"HSE06": -2, "DD-r²SCAN": 6, "r²SCAN": 13}}, "meV_per_%_of_strain_under_uniaxial_stress": {"[1 0 0]": {"HSE06": -26, "DD-r²SCAN": -23, "r²SCAN": -19}}}}, {"charge": -1, "net_spin_μB": 0, "structure_in_HSE06": {"point_group_within_0.1_Å": "1", "in_words": "One Si has 4 O at 1.60 to 1.67 Å, and lies on a site of Ga, which in the perfect crystal has 4 neighbours at a mean 1.84 Å. One Li has 6 O at 1.99 to 2.29 Å, and lies on a site of Ga, which in the perfect crystal has 6 neighbours at a mean 2.00 Å.", "nearest_atoms_Å": ["Si -1.51 0.75 -0.28", "Li 1.50 -0.75 0.28", "O -0.67 -0.60 -0.04", "O -0.62 2.11 -0.02", "O -1.94 0.77 -1.88", "O -2.73 0.79 0.85", "O 1.89 0.84 -0.85", "O 1.83 -2.35 -0.84", "O 3.39 -0.76 1.15", "O 1.28 0.90 1.82", "O 1.27 -2.42 1.82"]}, "Bader_charges_and_volumes_in_HSE06": "Si +3.29 e and 2.9 Å³; Li +0.90 e and 3.0 Å³", "elastic_dipole_eV": {"HSE06": [-0.7, -1.8, -2.7, -0.4, 1.0, -0.6], "DD-r²SCAN": [-1.4, -3.0, -0.4, 0.8], "r²SCAN": [-1.2, -2.1, -3.3, -0.3, 0.9, -0.5]}, "relaxation_volume_Å3": {"HSE06": -1.4, "DD-r²SCAN": -1.6, "r²SCAN": -1.7}, "relaxation_volume_with_the_Fermi_level_at_the_conduction_band_Å3": {"HSE06": -8.8, "DD-r²SCAN": -8.7, "r²SCAN": -9.0}, "slopes_of_the_formation_energy": {"meV_per_%_of_biaxial_strain": {"(0 0 1)": {"HSE06": 7, "DD-r²SCAN": 13, "r²SCAN": 11}}, "meV_per_%_of_strain_under_uniaxial_stress": {"[1 0 0]": {"HSE06": -10, "DD-r²SCAN": -4, "r²SCAN": -8}}}}], "levels": [{"transition": "(+1/0)", "above_the_valence_band_eV": {"HSE06": 1.12, "DD-r²SCAN": 1.95, "r²SCAN": 0.27}, "growth_of_its_distance_from_the_valence_band_meV_per_GPa": {"HSE06": -3, "DD-r²SCAN": -3, "r²SCAN": -4}, "growth_of_its_distance_from_the_conduction_band_meV_per_GPa": {"HSE06": 49, "DD-r²SCAN": 48, "r²SCAN": 49}}, {"transition": "(0/-1)", "notes": ["These charges' lowest forms are different centres, on unlike sites, along unlike axes or with their parts exchanged. So this level and its shifts hold only if the defect can move from one to the other."], "above_the_valence_band_eV": {"HSE06": 1.34, "DD-r²SCAN": 2.11, "r²SCAN": 0.62}, "growth_of_its_distance_from_the_valence_band_meV_per_GPa": {"HSE06": 8, "DD-r²SCAN": 7, "r²SCAN": 11}, "growth_of_its_distance_from_the_conduction_band_meV_per_GPa": {"HSE06": 38, "DD-r²SCAN": 38, "r²SCAN": 34}}], "agreement_of_the_methods": "Each of the defect's volumes and slopes has 3 methods. Of the 14 that aren't close to zero, they differ on the sign of 1 (the biaxial slope for the charge 0 on (0 0 1)), and their range is a median 25% of the largest size. They agree on the order of the charges' volumes.", "series_in_HSE06": {"hydrostatic_pressure": {"volume_change_%": [-1.5, 0.0, 1.5], "pressure_GPa": [2.8, 0.0, -2.63], "band_gap_eV": [4.316, 4.19, 4.065], "charge_+1": {"change_in_formation_energy_meV": [-43, 0, 32], "the_same_at_the_conduction_band_meV": [83, 0, -94], "mean_distance_from_Li_to_its_4_nearest_O_Å": [1.896, 1.916, 1.936], "mean_distance_from_Si_to_its_4_nearest_O_Å": [1.646, 1.65, 1.654]}, "charge_0": {"change_in_formation_energy_meV": [-51, 0, 39], "mean_distance_from_Li_to_its_4_nearest_O_Å": [1.906, 1.925, 1.945], "mean_distance_from_Si_to_its_4_nearest_O_Å": [1.645, 1.649, 1.653]}, "charge_-1": {"change_in_formation_energy_meV": [-31, 0, 16], "mean_distance_from_Si_to_its_4_nearest_O_Å": [1.643, 1.646, 1.649], "mean_distance_from_Li_to_its_4_nearest_O_Å": [2.049, 2.063, 2.078]}, "(+1/0)_above_the_valence_band_eV": [1.114, 1.122, 1.13], "(0/-1)_between_different_centres_above_the_valence_band_eV": [1.359, 1.339, 1.315]}, "biaxial_strain_on_(0 0 1)": {"strain_%": [-2.0, -1.0, 0.0, 1.0, 2.0], "stress_GPa": [-7.17, -3.62, 0.0, 3.62, 7.17], "volume_change_per_unit_strain": 1.39, "band_gap_eV": [4.386, 4.293, 4.19, 4.038, 3.861], "rise_of_the_valence_top_beyond_its_mean_slope_meV": [-2, -1, 0, 41, 98], "charge_+1": {"change_in_formation_energy_meV": [-18, 1, 0, 21, 38], "the_same_at_the_conduction_band_meV": [178, 103, 0, -131, -291], "mean_distance_from_Li_to_its_4_nearest_O_Å": [1.879, 1.897, 1.916, 1.936, 1.957], "mean_distance_from_Si_to_its_4_nearest_O_Å": [1.645, 1.647, 1.65, 1.653, 1.655]}, "charge_0": {"change_in_formation_energy_meV": [-38, -9, 0, -13, -48], "mean_distance_from_Li_to_its_4_nearest_O_Å": [1.893, 1.908, 1.925, 1.944, 1.965], "mean_distance_from_Si_to_its_4_nearest_O_Å": [1.644, 1.646, 1.649, 1.652, 1.654]}, "charge_-1": {"change_in_formation_energy_meV": [-57, -18, 0, -44, -131], "mean_distance_from_Si_to_its_4_nearest_O_Å": [1.642, 1.644, 1.646, 1.648, 1.65], "mean_distance_from_Li_to_its_4_nearest_O_Å": [2.041, 2.05, 2.063, 2.08, 2.098]}, "(+1/0)_above_the_valence_band_eV": [1.102, 1.113, 1.122, 1.088, 1.036], "(0/-1)_between_different_centres_above_the_valence_band_eV": [1.32, 1.329, 1.339, 1.307, 1.256]}, "uniaxial_stress_along_[1 0 0]": {"strain_%": [-1.0, 0.0, 1.0], "stress_GPa": [-1.6, 0.0, 1.59], "volume_change_per_unit_strain": 0.39, "band_gap_eV": [4.221, 4.19, 4.157], "charge_+1": {"change_in_formation_energy_meV": [20, 0, -21], "the_same_at_the_conduction_band_meV": [51, 0, -54], "mean_distance_from_Li_to_its_4_nearest_O_Å": [1.913, 1.916, 1.918], "mean_distance_from_Si_to_its_4_nearest_O_Å": [1.649, 1.65, 1.651]}, "charge_0": {"change_in_formation_energy_meV": [24, 0, -28], "mean_distance_from_Li_to_its_4_nearest_O_Å": [1.923, 1.925, 1.928], "mean_distance_from_Si_to_its_4_nearest_O_Å": [1.648, 1.649, 1.65]}, "charge_-1": {"change_in_formation_energy_meV": [7, 0, -15], "mean_distance_from_Si_to_its_4_nearest_O_Å": [1.646, 1.646, 1.646], "mean_distance_from_Li_to_its_4_nearest_O_Å": [2.058, 2.063, 2.07]}, "(+1/0)_above_the_valence_band_eV": [1.127, 1.122, 1.115], "(0/-1)_between_different_centres_above_the_valence_band_eV": [1.321, 1.339, 1.352]}}, "run_times": ["HSE06 relaxation and search for lower states of the perfect supercell, in the DFT code (170 atoms): 29 s on one H200.", "HSE06 relaxation and search for lower states, in the DFT code, 3 runs (170 atoms): 34 to 41 s each on one H100.", "HSE06 relaxations and searches for lower states under strain of the perfect supercell, in the DFT code, 2 runs (170 atoms): 53 to 57 s each on one H200.", "HSE06 relaxations and searches for lower states under strain of the perfect supercell, in the DFT code (170 atoms): 91 s on one H100.", "HSE06 relaxations and searches for lower states under strain, in the DFT code, 3 runs (170 atoms): 192 to 252 s each on one H100.", "DD-r²SCAN relaxation and search for lower states of the perfect supercell, in the DFT code (170 atoms): 42 s on one H200.", "DD-r²SCAN relaxation and search for lower states, in the DFT code, 3 runs (170 atoms): 44 to 68 s each on one H100.", "r²SCAN relaxation and search for lower states of the perfect supercell, in the DFT code (170 atoms): 139 s on 8 vCPUs (AMD EPYC).", "r²SCAN relaxation and search for lower states, in the DFT code, 3 runs (170 atoms): 186 to 812 s each on 8 vCPUs (AMD EPYC, Intel Xeon)."]}